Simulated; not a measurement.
{"guest": "N", "face": "Al₃Ta(110)", "about": "N on the face and between the atoms under it. That bears on whether it gathers at the face of a growing film of Al3Ta, or is buried in it. The face was cut from the crystal with a = 3.85, c = 8.55 Å, with Al outermost.", "coverage": "7 N atoms in the cell, or 10.0 on each nm²", "method": "Plane-wave PAW DFT in VASP 6.6.1, with its usual datasets at 450 eV. rev-vdW-DF2 made the structures, from the proposals of the learned potential PET-MAD. RPBE, BEEF-vdW and r²SCAN+rVV10 are single points on those, with all lengths scaled to each one's own lattice. The face is an ideal one, in a small cell with no other defect, and energies are electronic unless they say otherwise. The slab is Al42Ta12, 10.8 Å thick with its lowest 18 atoms held, in a cell of 0.70 nm² by 24.4 Å. Its k-mesh is 3×3 for structures and 4×4 shifted for energies, which are extrapolated from a Gaussian smearing of 0.2 eV, and have a dipole correction. The slab's runs have no spin, and each state was tested for a magnet from one start in rev-vdW-DF2. Against rev-vdW-DF2's, lengths are +0.9% in RPBE, +0.2% in BEEF-vdW, -0.5% in r²SCAN+rVV10. A depth is measured from the surface that a ball of radius 4 Å traces as it rolls over the film's nuclei. An atom is on the face where that is negative, shallow down to 2.15 Å, and deep from there to 4.3 Å.", "search": "PET-MAD relaxed 64 layers on the lone atom's sites, and DFT 3 of them.", "outcome": "No layer was found that both stays on the face as separate atoms and leaves the film's atoms on their sites, so no guest was taken under. In rev-vdW-DF2 the starts ended 3 with one of the film's atoms moved by over 1.5 Å. In the lowest, the guests' depths are -1.2, -1.2, -1.2, -1.2, 0.1, 0.2 and 0.8 Å, and a film atom has moved by 1.9 Å.", "run_times": ["rev-vdW-DF2 single points on a crystal at several volumes in VASP (4 atoms): 444 s on 16 vCPUs (AMD EPYC).", "RPBE single points on a crystal at several volumes in VASP (4 atoms): 73 s on 16 vCPUs (AMD EPYC).", "BEEF-vdW single points on a crystal at several volumes in VASP (4 atoms): 571 s on 16 vCPUs (AMD EPYC).", "r²SCAN+rVV10 single points on a crystal at several volumes in VASP (4 atoms): 232 s on 16 vCPUs (AMD EPYC).", "a search with the learned potential PET-MAD, 2 runs (54 to 61 atoms): 43 to 486 s each on 16 vCPUs (AMD EPYC).", "rev-vdW-DF2 relaxation of a slab in VASP, with the learned potential PET-MAD choosing the steps, 5 runs (54 to 61 atoms): 358 to 1,264 s each on 16 vCPUs (AMD EPYC, Intel Xeon).", "rev-vdW-DF2 single point on a slab in VASP, with Bader's charges by critic2 (54 atoms): 369 s on 16 vCPUs (AMD EPYC).", "RPBE, BEEF-vdW and r²SCAN+rVV10 single points on a slab in VASP (54 atoms): 1,260 s on 16 vCPUs (AMD EPYC).", "rev-vdW-DF2 test for spin in VASP (54 atoms): 876 s on 16 vCPUs (AMD EPYC).", "rev-vdW-DF2 relaxation of a molecule, and its single points in four functionals, in VASP, 2 runs (2 to 4 atoms): 132 to 197 s each on 16 vCPUs (AMD EPYC, Intel Xeon)."]}